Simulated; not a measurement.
{"property": "energy of slip along a plane", "host": "ZrB2", "host_structure": "AlB2-type", "slip": "slip by [0 0 0 1] on (1 1 -2 0)", "series": ["The slip by [0 0 0 1] on (1 1 -2 0) in AlB2-type crystals", "Slip in AlB2-type ZrB2"], "definition": "It's the generalised stacking-fault energy: the excess over the perfect crystal, for each unit of area, as the crystal above a plane slips on that below. Its highest value is the unstable fault energy, and isn't a dislocation's Peierls barrier. On the straight path the atoms and the cell relax only along the normal. Its second half mirrors its first. On the free path they also relax sideways, at right angles to the vector. No atom relaxes along the vector, and the plane keeps its smallest cell, so a lower route may exist. This slip was chosen for its wide gap and short vector, and needn't be one that the crystal uses. Where the plane has unlike gaps between its layers of atoms, the curve is for one of them, which the structure shows.", "method": "r²SCAN, with plane waves and PAW, in a leaning periodic cell of 42 atoms with no vacuum, and one slip plane in its 22 Å. The learned potential PET-MAD mapped 143 shifts, up to 1.2 Å to either side of the straight path. Its lowest route gave the free path's starts. The plane waves faded out smoothly about a cutoff of 300 eV, with Gaussian smearing of 0.2 eV, and energies are taken to zero width. It was relaxed on 9×6×1 k-points, and its energy is on 16×10×2. The DFT code's search for lower electronic states ran on each final structure, on the coarser mesh, and included magnetic ones. PBEsol, RPBE and LDA repeated the highest points as single points on r²SCAN's structures, at 300, 300 and 300 eV. The structures were scaled by 0.993 for PBEsol, 1.005 for RPBE and 0.987 for LDA, which brings the pure host to that functional's own volume. There is no spin–orbit coupling, and no vibration or temperature. Neighbours are listed out to 2.23 Å, or to 1.22 times the nearest one's distance if that is more.", "known_errors": "The energy of slip hasn't been checked against measurements. Cells half as long again moved six curves' tops by 0.3% on average. A search on a wider grid, with about four times the points, found no lower unbroken path for any of 20 curves drawn at random.", "geometry_r2SCAN": {"vector_in_the_printed_cells_ang": [-3.551, 0.0, 0.0], "its_length_ang": 3.551, "gap_between_the_atomic_planes_ang": 1.584}, "straight_path": {"highest_energy_mJ_per_m2": {"r2SCAN": 3364, "PBEsol": 3644, "RPBE": 3210, "LDA": 3734}, "agreement": "The methods agree on the sign. They span 524, or 15% of their mean size.", "its_share_of_the_vector": 0.39, "steepest_slope_r2SCAN_GPa": 45.77, "curve_r2SCAN": {"share_of_the_vector": [0.083, 0.167, 0.25, 0.333, 0.39, 0.417, 0.5], "energy_mJ_per_m2": [546, 1813, 2894, 3321, 3364, 3357, 3332], "restoring_stress_GPa": [34.69, 45.05, 25.48, 4.88, -0.34, -1.08, 0.0], "expansion_along_the_normal_ang": [0.04, 0.15, 0.36, 0.61, 0.72, 0.75, 0.79], "shortest_distance_across_the_plane_ang": ["B–B 1.89", "B–B 2.09", "B–Zr 2.38", "Zr–B 2.43", "Zr–B 2.44", "B–Zr 2.44", "B–Zr 2.44"]}, "at_the_highest_point_r2SCAN": {"on_the_coarser_mesh_mJ_per_m2": 3416, "nearest_inequivalent_atoms": [{"element": "B", "height_ang": -2.55, "neighbours_ang": "1 B at 1.703, 1 B at 1.829, 1 B at 1.848", "bader_charge_e": -0.72}, {"element": "Zr", "height_ang": -2.54, "neighbours_ang": "4 B at 2.452, 4 B at 2.549, 4 B at 2.572", "bader_charge_e": 1.69}, {"element": "B", "height_ang": -1.11, "neighbours_ang": "1 B at 1.703, 1 B at 1.829", "bader_charge_e": -1.0}, {"element": "Zr", "height_ang": -0.79, "neighbours_ang": "2 B at 2.442, 4 B at 2.569, 4 B at 2.661", "bader_charge_e": 1.77}, {"element": "Zr", "height_ang": 1.11, "neighbours_ang": "2 B at 2.442, 4 B at 2.569, 4 B at 2.661", "bader_charge_e": 1.77}, {"element": "B", "height_ang": 1.44, "neighbours_ang": "1 B at 1.703, 1 B at 1.829", "bader_charge_e": -1.0}], "cell_ang": [[3.551, 0.0, 0.0], [0.0, 5.486, 0.0], [-1.385, 0.0, 22.888]], "atoms_ang": ["Zr 0.000 2.743 0.599", "B 1.776 0.914 0.597", "B 1.776 4.572 0.597", "Zr 0.000 0.000 2.183", "B 1.776 3.657 2.182", "B 1.776 1.829 2.182", "Zr 0.000 2.743 3.764", "B 1.776 0.914 3.765", "B 1.776 4.572 3.765", "Zr 0.000 0.000 5.339", "B 1.776 3.657 5.357", "B 1.776 1.829 5.357", "Zr 0.000 2.743 6.943", "B 1.776 0.914 6.932", "B 1.776 4.572 6.932", "Zr 0.000 0.000 8.552", "B 1.776 3.657 8.538", "B 1.776 1.829 8.538", "Zr 0.000 2.743 10.296", "B 1.776 0.914 9.975", "B 1.776 4.572 9.975", "Zr 2.166 0.000 12.205", "B 0.391 3.657 12.526", "B 0.391 1.829 12.526", "Zr 2.166 2.743 13.948", "B 0.391 0.914 13.963", "B 0.391 4.572 13.963", "Zr 2.166 0.000 15.557", "B 0.391 3.657 15.569", "B 0.391 1.829 15.569", "Zr 2.166 2.743 17.162", "B 0.391 0.914 17.144", "B 0.391 4.572 17.144", "Zr 2.166 0.000 18.736", "B 0.391 3.657 18.735", "B 0.391 1.829 18.735", "Zr 2.166 2.743 20.318", "B 0.391 0.914 20.319", "B 0.391 4.572 20.319", "Zr 2.166 0.000 21.902", "B 0.391 3.657 21.904", "B 0.391 1.829 21.904"]}}, "free_path": {"highest_energy_mJ_per_m2": {"r2SCAN": 3279, "PBEsol": 3576, "RPBE": 3133, "LDA": 3661}, "agreement": "The methods agree on the sign. They span 528, or 15% of their mean size.", "its_share_of_the_vector": 0.39, "curve_r2SCAN": {"share_of_the_vector": [0.083, 0.167, 0.25, 0.333, 0.39, 0.417, 0.5, 0.583, 0.667, 0.75, 0.833, 0.917], "energy_mJ_per_m2": [544, 1811, 2867, 3241, 3279, 3273, 3249, 3273, 3241, 2867, 1811, 544], "restoring_stress_GPa": [34.53, 45.31, 23.2, 4.26, -0.35, -1.01, 0.0, 1.01, -4.26, -23.2, -45.31, -34.53], "expansion_along_the_normal_ang": [0.03, 0.15, 0.38, 0.63, 0.72, 0.75, 0.79, 0.75, 0.63, 0.38, 0.15, 0.03], "move_to_the_side_ang": [0.0, 0.0, 0.0, 0.0, 0.0, 0.0, 0.0, 0.0, 0.0, 0.0, 0.0, 0.0], "shortest_distance_across_the_plane_ang": ["B–B 1.88", "B–B 2.08", "B–Zr 2.39", "Zr–B 2.44", "Zr–B 2.44", "Zr–B 2.44", "Zr–B 2.44", "Zr–B 2.44", "Zr–B 2.44", "B–Zr 2.39", "B–B 2.08", "B–B 1.88"]}, "at_the_highest_point_r2SCAN": {"on_the_coarser_mesh_mJ_per_m2": 3331, "nearest_inequivalent_atoms": [{"element": "B", "height_ang": -2.54, "neighbours_ang": "1 B at 1.721, 1 B at 1.790, 1 B at 1.870", "bader_charge_e": -0.73}, {"element": "B", "height_ang": -1.13, "neighbours_ang": "1 B at 1.722, 1 B at 1.732", "bader_charge_e": -0.99}, {"element": "Zr", "height_ang": -0.8, "neighbours_ang": "2 B at 2.443, 4 B at 2.604, 4 B at 2.639", "bader_charge_e": 1.77}, {"element": "Zr", "height_ang": 1.13, "neighbours_ang": "2 B at 2.444, 4 B at 2.603, 4 B at 2.639", "bader_charge_e": 1.77}, {"element": "B", "height_ang": 1.45, "neighbours_ang": "1 B at 1.721, 1 B at 1.733", "bader_charge_e": -0.99}, {"element": "B", "height_ang": 1.45, "neighbours_ang": "1 B at 1.722, 1 B at 1.733", "bader_charge_e": -0.99}], "cell_ang": [[3.551, 0.0, 0.0], [0.0, 5.486, 0.0], [-1.385, 0.0, 22.891]], "atoms_ang": ["Zr 0.000 2.744 0.603", "B 1.776 0.916 0.601", "B 1.776 4.573 0.601", "Zr 0.000 0.002 2.187", "B 1.776 3.659 2.186", "B 1.776 1.830 2.186", "Zr 0.000 2.744 3.768", "B 1.776 0.916 3.769", "B 1.776 4.573 3.769", "Zr 0.000 0.002 5.342", "B 1.776 3.658 5.361", "B 1.776 1.831 5.361", "Zr 0.000 2.744 6.949", "B 1.776 0.918 6.935", "B 1.776 4.571 6.935", "Zr 0.000 0.001 8.544", "B 1.776 3.639 8.556", "B 1.776 1.849 8.555", "Zr 0.000 2.744 10.291", "B 1.776 0.868 9.970", "B 1.776 4.621 9.970", "Zr 2.166 0.002 12.221", "B 0.391 3.611 12.542", "B 0.391 1.878 12.542", "Zr 2.166 2.744 13.967", "B 0.391 0.897 13.956", "B 0.391 4.592 13.956", "Zr 2.166 0.001 15.563", "B 0.391 3.661 15.577", "B 0.391 1.828 15.577", "Zr 2.166 2.744 17.170", "B 0.391 0.915 17.151", "B 0.391 4.573 17.151", "Zr 2.166 0.001 18.743", "B 0.391 3.659 18.742", "B 0.391 1.829 18.742", "Zr 2.166 2.744 20.325", "B 0.391 0.915 20.326", "B 0.391 4.573 20.326", "Zr 2.166 0.001 21.909", "B 0.391 3.658 21.911", "B 0.391 1.830 21.911"]}}, "perfect_crystal_r2SCAN": {"space_group": "P6/mmm (191)", "unstrained_cell_to_which_the_indices_refer": {"a_ang": 3.167, "b_ang": 3.167, "c_ang": 3.551, "alpha": 90.0, "beta": 90.0, "gamma": 120.0}, "bulk_modulus_at_fixed_shape_and_sites_GPa": 243, "atoms": [{"element": "Zr", "neighbours_ang": "12 B at 2.549", "bader_charge_e": 1.65}, {"element": "B", "neighbours_ang": "3 B at 1.829", "bader_charge_e": -0.82}]}, "run_times": ["r²SCAN relaxation of the perfect crystal, in the DFT code (3 atoms): 14 s on 8 vCPUs (AMD EPYC).", "a search of paths of slip on the learned potential PET-MAD (24 atoms): 61 s on 16 vCPUs (AMD EPYC).", "r²SCAN single points of the perfect crystal, in the DFT code (42 atoms): 108 s on 8 vCPUs (AMD EPYC 9755).", "r²SCAN relaxations and single points along a slip, in the DFT code, 19 runs (42 atoms): 92 to 503 s each on 16 vCPUs (AMD EPYC, AMD EPYC 9755, Intel Xeon).", "PBEsol search for the perfect crystal's volume, in the DFT code (3 atoms): 6 s on 8 vCPUs (AMD EPYC).", "PBEsol single points on r²SCAN's structures, in the DFT code (42 atoms): 173 s on 16 vCPUs (AMD EPYC).", "RPBE search for the perfect crystal's volume, in the DFT code (3 atoms): 6 s on 8 vCPUs (AMD EPYC).", "RPBE single points on r²SCAN's structures, in the DFT code (42 atoms): 153 s on 16 vCPUs (AMD EPYC).", "LDA search for the perfect crystal's volume, in the DFT code (3 atoms): 5 s on 8 vCPUs (AMD EPYC).", "LDA single points on r²SCAN's structures, in the DFT code (42 atoms): 214 s on 16 vCPUs (Intel Xeon)."]}